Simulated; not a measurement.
{"formula": "Ag2TiF6", "space_group": "P-31m", "property": "elastic stiffness", "method": {"name": "r²SCAN, from the stresses under strains of about 1% with the atoms relaxed, at 0 K", "program": "dft", "known_error": "In our tests of r²SCAN on semiconductors and insulators without moments, the bulk modulus was typically 6% from the measured one (167 crystals), and the shear modulus 4%, mostly too high (57)."}, "notes": ["The constants are the independent ones, in Voigt's notation, with x along a and y in the plane of a and b.", "The remaining notes are on the crystal's structure and ground state.", "r²SCAN puts Cu's and Ag's filled d levels too high, so such a compound's gap is typically 1 to 2 eV too narrow, and can close."], "structure": {"cell": {"a": 5.503, "c": 4.952}, "sites": [["Ag", "2c", "1/3", "2/3", 0], ["Ti", "1b", 0, 0, 0.5], ["F", "6k", 0.2787, 0, 0.2814]], "relaxed_in": "r²SCAN", "starting_structure": "a guess, made by putting other elements into another crystal's structure, and relaxing or resizing it with learned potentials"}, "values": {"bulk_modulus_GPa": null, "shear_modulus_GPa": null, "young_modulus_GPa": null, "poisson_ratio": null, "elastically_stable": false, "elastic_constants_GPa": {"C11": 69.8, "C12": 56.1, "C13": 63.7, "C33": 84.1, "C44": 10.2, "C15": 11.7}, "density_g_per_cm3": 4.83}, "ground_state": {"method": "r²SCAN", "program": "dft", "energy_above_hull_meV_per_atom": 0, "magnetic_order": "none"}, "notes_on_the_results": {"notes": ["The crystal is mechanically unstable, and has no moduli: a strain in the proportions ε₄ = 0.9, ε₆ = 1 lowers its energy."]}, "run_times": {"this_property": ["r²SCAN relaxation in a fixed cell for the elastic constants, 4 runs (9 atoms, 150 k-points): from 7 s (4 steps) to 13 s (5 steps) on 16 vCPUs (AMD EPYC), summing to 37 s.", "r²SCAN relaxation in a fixed cell for the elastic constants (9 atoms, 150 k-points, 1 step): 5 s on 4 vCPUs (AMD EPYC).", "Together these used 10 vCPU-minutes."]}}